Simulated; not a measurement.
{"reaction": "Ru(cymene) + Si(OH)(NH2)3 → RuH(OSi(NH2)3)(cymene)", "site": "Si(OH)(NH2)3 stands for a silanol on nitride. The surface is silicon nitride.", "fragment": "Ru(cymene) is a fragment of the precursor Ru(cymene)(chd), and the cost of making it is left out.", "what": "Oxidative addition. It breaks H–O, and makes Ru–H and Ru–O.", "abbreviations": {"cymene": "p-cymene, C10H14", "chd": "1,3-cyclohexadiene, C6H8"}, "about": "In area-selective deposition, unwanted growth often starts at a few sites or flaws of the surface that should stay bare. This is one first reaction at such a site, of a precursor, a fragment of one, an inhibitor, a co-reactant or a by-product. The second reactant is a small molecule that stands for one site of a surface, and its other groups only cap the bonds that would go on into the solid. It's free in the gas, so it lacks the solid's stiffness, crowding and neighbouring sites, and a cap that bends round and binds can set a value or a trend. Each molecule is taken as a monomer, though some dimerise, as many of Al's do. The entropies and rates are those of two free molecules, so they don't give a chance of sticking to a surface. The reaction was listed by rule, so the same pair may react faster in another way, and its molecules may never have been made. A complex may be held by a cap, and needn't be the lowest. Formulas show which atoms were joined at the start, and no multiple bonds.", "method": {"program": "PySCF 2.15.1, in Gaussian basis sets with density fitting. Elements beyond Kr have scalar-relativistic core potentials, and lighter ones no relativity.", "search": "The learned potential OrbMol-v2 searched each molecule's shapes, conformers and spins. It sought the path from random guesses with the bonds half made, and by drawing the free molecules together, and followed each saddle down on both sides. Isomers of one complex are taken to interconvert freely.", "structures": "The lowest few forms of each molecule and the lowest path's saddles were relaxed in ωB97X-D3(BJ), in def2-TZVP with def2-SVP on C and H. So were that path's intermediates, and the reactants' complex and the deepest one where the potential binds them by over 34 kJ/mol, in one whole spin. That functional also gave the harmonic vibrations (by finite differences), the dipoles, the Mayer bond orders and the Hirshfeld charges, whose free atoms are spherical, spin-restricted Hartree–Fock ones. A structure that is marked as repeated is ωB97X-V's instead, as are its vibrations.", "energies": "Single points on those structures in def2-TZVPD, with no counterpoise correction. ωB97M-V is the main method, and each molecule has the spin that is lowest in it. Open shells are unrestricted, and so is a singlet saddle, pair's complex or molecule with a partly filled d shell, where ωB97X-D3(BJ) finds that lower. Those states were tested for stability only in that functional, from which the others start. The d⁰ molecules of Cr, Ru and Os were tested too, unless a doubt says otherwise, but are taken as open shells only where all four functionals prefer that by 8 kJ/mol or more, since exact exchange favours it. Other singlet molecules are restricted and untested. r²SCAN has no exact exchange, and usually puts barriers too low. Spin–orbit coupling is left out, but for the levels of free O, OH and halogen atoms, which are from separate first-order PBE0 runs in our DFT code.", "thermal_terms": "Ideal gases at 1 bar, of rigid rotors with unscaled harmonic vibrations, each in one conformer. The entropy of modes under about 100 cm⁻¹ is damped by Grimme's formula. All the methods share these terms.", "rates": "Transition-state theory from the free reactants over each saddle, with Eckart's tunnelling. That is in series with their meeting, as hard spheres 5 Å across, and with the products' parting, by detailed balance with such a meeting (or for a single product, with its falling apart at kT/h). They're forward rates, in the limit of high pressure, with any complex in a steady state. An error of 10 kJ/mol changes one eightfold at 300 °C. The shared entropies' error can be tenfold too, and isn't in the spread."}, "known_errors": ["Against measurements on small molecules, ωB97M-V missed three of our five marks. Its reaction enthalpies are off by 7 kJ/mol on average (8%) in 27 cases with no transition metal, which passed, and by 20 (24%) in 14 with one, which missed. Its 16 rates of abstraction are off threefold on average, which passed. Its 12 other rates are off twentyfold, and their changes between like cases by 106%, which missed. The worst are its only two of transition metals: Ti(NMe2)4 with NH3 is ten million times too slow, for no known reason, and Fe(CO)4 with H2, which changes spin, 20,000 times too fast. Its 20 activation energies are off by 7 kJ/mol (42%), which missed. In that order CCSD(T), which lacks that Ti case, is off by 6%, 16%, elevenfold, eightfold and 21%. Four more cases have no calculated rate. Nearly all the rates are of silanes and germanes, and none is of Mo, W, Ru, Rh or Ir, nor of an exchange between centres, a silylation, an addition to an oxo or a transfer of O.", "In 47 random cases with a rate, most of them small, a separate search from other random starts gave one over ten times higher in 1 (2%), by 300,000 times, and over ten times lower in 2.", "DFT refines only the potential's lowest saddle for a stage, unless that fails. ", "No site's model was checked against a measurement on a surface. So a small difference between two sites may be chance."], "molecules": {"Ru(cymene)": {"repeated": "So it was repeated in ωB97X-V, which gave any structure and vibrations here. ", "spin": "triplet", "other_spins_over_it_kJ_mol": {"singlet, as one determinant that mixes spins (⟨S²⟩ is 1.01 in ωB97M-V), so the pure spin's gap can be twice this": {"ωB97M-V": 33.0, "PW6B95-D3(BJ)": 28.9, "PBE0-D3(BJ)": 31.7, "r²SCAN-D4": 36.2}}, "charges_e": ["Ru +0.19"], "dipole_D": 0.45, "symmetry_number": 1}, "Si(OH)(NH2)3": {"spin": "singlet", "reacting_bonds": ["H–O 0.96 Å, order 0.94"], "dipole_D": 1.44, "symmetry_number": 1}, "RuH(OSi(NH2)3)(cymene)": {"search": "This form is from a further search, which drew its ligands' loose donor atoms to the metal. It's 76 kJ/mol under the first search's in ωB97M-V, from which the path was sought.", "spin": "singlet", "reacting_bonds": ["Ru–H 1.60 Å, order 0.88", "Ru–O 2.10 Å, order 0.50"], "charges_e": ["Ru +0.35"], "dipole_D": 2.92, "symmetry_number": 1}}, "the_parted_bond_in_the_product": "H–O 2.55 Å, order 0.00", "reaction_enthalpy_at_298_K_kJ_mol": {"ωB97M-V": -235.5, "PW6B95-D3(BJ)": -235.2, "PBE0-D3(BJ)": -233.9, "r²SCAN-D4": -266.7, "range": "32.8 kJ/mol, 14% of their mean size", "signs": "agree"}, "of_which_zero_point_kJ_mol": 9.4, "reaction_entropy_at_298_K_J_mol_K": -229.9, "ωB97M-V_reaction_free_energy_at_1_bar_kJ_mol": {"100 °C": -148.9, "200 °C": -124.4, "300 °C": -99.9, "400 °C": -75.3}, "paths": [{"whole_spin": "singlet", "tries": 112, "path": "The lowest found. A lower one may exist.", "stages": [{"saddle_between": "the reactants' complex and the product, by descents on the potential, whose saddle is like this one", "imaginary_mode_cm-1": "1105i", "enthalpy_over_the_free_reactants_at_298_K_kJ_mol": {"ωB97M-V": -79.9, "PW6B95-D3(BJ)": -85.2, "PBE0-D3(BJ)": -84.6, "r²SCAN-D4": -108.3, "range": "28.4 kJ/mol, 32% of their mean size", "signs": "agree"}, "of_which_zero_point_kJ_mol": -0.5, "entropy_at_298_K_J_mol_K": -225.6, "parting": ["H–O 1.19 Å, order 0.48"], "forming": ["Ru–H 1.73 Å, order 0.48", "Ru–O 2.25 Å, order 0.28"], "other_bonds_between_the_two": ["Ru–N 2.20 Å, order 0.40"], "charge_on_the_first_reactants_atoms_e": 0.06, "structure_Å": "Ru 0.00 0.00 0.00; C 0.89 2.83 -1.48; H 0.60 2.55 -2.50; H 0.04 3.36 -1.01; H 1.73 3.54 -1.54; C 1.27 1.62 -0.67; C 1.71 0.43 -1.30; H 1.79 0.38 -2.39; C 1.95 -0.72 -0.50; H 2.20 -1.68 -0.97; C 1.82 -0.67 0.93; C 2.05 -1.94 1.74; H 1.96 -2.78 1.03; C 0.99 -2.15 2.82; H 1.15 -3.11 3.33; H 1.04 -1.36 3.59; H -0.02 -2.15 2.38; C 3.47 -1.95 2.32; H 4.22 -1.83 1.52; H 3.67 -2.89 2.85; H 3.60 -1.12 3.03; C 1.57 0.58 1.57; H 1.55 0.66 2.66; C 1.25 1.69 0.77; H 0.93 2.62 1.24; N -2.03 0.84 -0.05; H -2.41 0.93 -0.98; H -2.15 1.72 0.44; Si -2.48 -0.61 0.89; N -4.07 -1.18 0.72; H -4.87 -0.76 1.15; H -4.30 -1.91 0.07; N -2.29 -0.14 2.52; H -1.38 0.20 2.81; H -2.71 -0.72 3.24; O -1.45 -1.71 0.23; H -0.96 -1.23 -0.74"}]}, {"whole_spin": "triplet", "tries": 224, "path": "The lowest found. A lower one may exist.", "stages": [{"imaginary_mode_cm-1": "733i", "enthalpy_over_the_free_reactants_at_298_K_kJ_mol": {"ωB97M-V": -6.9, "PW6B95-D3(BJ)": -15.2, "PBE0-D3(BJ)": -20.2, "r²SCAN-D4": -53.7, "range": "46.8 kJ/mol, 195% of their mean size", "signs": "agree"}, "of_which_zero_point_kJ_mol": -3.8, "entropy_at_298_K_J_mol_K": -206.1, "parting": ["H–O 1.65 Å, order 0.15"], "forming": ["Ru–H 1.62 Å, order 0.75", "Ru–O 2.63 Å, order 0.25"], "other_bonds_between_the_two": ["Ru–N 2.16 Å, order 0.44"], "charge_on_the_first_reactants_atoms_e": 0.3, "spin_on_them": 1.5, "structure_Å": "Ru 0.00 0.00 0.00; C -2.93 1.91 0.22; H -3.24 2.97 0.28; H -3.19 1.43 1.18; H -3.52 1.43 -0.58; C -1.46 1.80 -0.05; C -0.51 1.85 1.02; H -0.86 1.94 2.05; C 0.89 1.84 0.76; H 1.58 1.90 1.60; C 1.40 1.74 -0.56; C 2.89 1.78 -0.86; H 3.03 1.28 -1.83; C 3.73 1.02 0.18; H 4.77 0.93 -0.16; H 3.75 1.56 1.14; H 3.32 0.01 0.37; C 3.36 3.23 -1.01; H 4.43 3.27 -1.27; H 2.79 3.76 -1.79; H 3.22 3.78 -0.06; C 0.46 1.54 -1.60; H 0.81 1.39 -2.62; C -0.95 1.62 -1.35; H -1.65 1.50 -2.19; N 2.27 -1.77 -2.11; H 2.22 -0.78 -2.27; H 3.21 -2.10 -2.28; Si 1.48 -2.38 -0.69; N -0.22 -1.88 -1.03; H -0.48 -1.88 -2.01; H -0.90 -2.45 -0.53; N 1.69 -4.08 -0.74; H 1.84 -4.61 -1.58; H 1.88 -4.59 0.10; O 1.76 -1.80 0.76; H 0.66 -0.70 1.30"}], "lowest_complexes_found": [{"what": "the reactants' complex", "enthalpy_over_the_free_reactants_at_298_K_kJ_mol": {"ωB97M-V": -115.7, "PW6B95-D3(BJ)": -113.5, "PBE0-D3(BJ)": -119.0, "r²SCAN-D4": -131.6, "range": "18.1 kJ/mol, 15% of their mean size", "signs": "agree"}, "entropy_at_298_K_J_mol_K": -194.2, "parting": ["H–O 0.97 Å, order 0.88"], "forming": ["Ru–H 2.67 Å, order 0.05", "Ru–O 3.34 Å, order 0.00"], "other_bonds_between_the_two": ["Ru–N 2.24 Å, order 0.37"], "charge_on_the_first_reactants_atoms_e": -0.07, "spin_on_them": 1.91}]}], "rates": {"whole_spin": "singlet", "°C": [100, 200, 300, 400], "log10_rate_constant_cm3_per_molecule_and_s": {"ωB97M-V": [-9.6, -9.8, -10.9, -11.9], "PW6B95-D3(BJ)": [-9.6, -9.6, -10.5, -11.5], "PBE0-D3(BJ)": [-9.6, -9.6, -10.5, -11.6], "r²SCAN-D4": [-9.6, -9.5, -9.5, -9.9], "range": [0.0, 0.3, 1.4, 2.0]}, "ωB97M-V_log10_chance_per_collision": [0.0, -0.3, -1.4, -2.5], "ωB97M-V_limited_at_300_°C_by": "a saddle", "ωB97M-V_tunnelling_factor_at_the_highest_saddle": [1.0, 1.0, 1.0, 1.0]}, "doubts": ["Some of these results are doubtful; see the notes after them."], "notes_on_the_results": {"doubts": ["In the product the new group has bent back and binds the metal again (Ru–N 2.15 Å, order 0.48), which lowers its enthalpy and entropy. A surface may not allow that, unless it's by a neighbouring group of the site itself.", "The highest saddle is also held by another of the model's groups (Ru–N 2.20 Å, order 0.40). Unless that is a neighbouring group of the site itself, a surface may not offer it, so the saddle may lie too low.", "The rate is the singlet path's, which the reactants in their lowest spins can reach only by a change of spin. That crossing wasn't calculated, and can make it far slower.", "The triplet path, which the reactants enter with no crossing, gives a log10 rate constant of -16.6 at 300 °C in ωB97M-V, which is what would remain if they never crossed on the way in.", "Its highest saddle lies below the free reactants in electronic energy, where transition-state theory overstates the rate. No barrier was sought on the way into the complex before it."]}, "run_times": ["search over shapes, conformers and spins, with the learned potential OrbMol-v2, 2 runs (25 to 37 atoms): 196 to 376 s each on 16 vCPUs (AMD EPYC).", "ωB97X-D3(BJ) relaxations and vibrations, and single points in four functionals, in PySCF (25 atoms): 4,987 s on 16 vCPUs (AMD EPYC).", "search over shapes, conformers and spins, with the learned potential OrbMol-v2 (12 atoms): 25 s on 4 vCPUs (Intel Xeon).", "ωB97X-D3(BJ) relaxations and vibrations, and single points in four functionals, in PySCF (12 atoms): 212 s on 8 vCPUs (AMD EPYC).", "ωB97X-D3(BJ) relaxations and vibrations, and single points in four functionals, in PySCF, 3 runs (37 atoms): 6,783 to 7,490 s each on 32 vCPUs (AMD EPYC).", "search for a reaction's path, with the learned potential OrbMol-v2, 3 runs (37 atoms): 1,575 to 2,809 s each on 16 vCPUs (AMD EPYC).", "ωB97X-D3(BJ) saddle search and vibrations, and single points in four functionals, in PySCF, 2 runs (37 atoms): 5,833 to 7,280 s each on 32 vCPUs (AMD EPYC).", "ωB97X-D3(BJ) relaxation of a complex, its vibrations, and single points in four functionals, in PySCF (37 atoms): 11,816 s on 32 vCPUs (Intel Xeon).", "ωB97X-V relaxations and vibrations, and single points in four functionals, in PySCF (25 atoms): 3,333 s on 32 vCPUs (Intel Xeon).", "search for forms with a further donor on the metal, with the learned potential OrbMol-v2 (37 atoms): 143 s on 8 vCPUs (Intel Xeon)."]}